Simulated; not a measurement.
{"formula": "Ca6Ir5Al7", "space_group": "P6_3/mcm", "property": "orbital make-up of the electronic states", "method": {"name": "r²SCAN, with Löwdin's projections of the states", "program": "our DFT code", "known_error": "In our tests on 61 crystals, our DFT code and VASP agreed within 0.05 eV on a centre and 1 point on a share nine times in ten, but another choice of orbitals often changes a share by 10 to 60% of itself, and typically moves a centre by 0.1 eV, or by 0.3 for an early metal's d and 0.7 for a metal's p."}, "notes": ["Our DFT code projects the states on free atoms' orbitals, made orthogonal by Löwdin's method, and our own script averages over energy, so counts and shares are approximate.", "A shell's centre is the mean energy of the middle 80% of its filled states, over all its element's atoms, and its marks are the means around their 10% and 90% points. Its count includes its share of the bonds, so a formally empty shell has one too.", "Energies are from the Fermi level, and states are counted down to −12 eV, or −17 for Al 3p. A shell may have gaps between its marks, so its centre is a mean and needn't be a level. Weight in a distant band can pull a mark far out, and the centre too.", "Densities of states are of both spins, and are converged to about 5%, except beside narrow peaks and in dips. Those at the Fermi level are averaged over about 0.1 eV, so beside a steep edge they take in its tail.", "The rest of the states lies in shells that aren't named, such as most elements' outer s, or in no orbital, as between the atoms. Most metals' empty p shells aren't projected on, so their neighbours' counts and shares take in part of that weight.", "The empty d shell of Ca is projected on for the shares, and not for the counts.", "The d shell of Ca is wide enough to take in part of the neighbours' states, so its weight at the Fermi level can be too high.", "These states are calculated without spin–orbit coupling, which would split Ir 5d."], "caution": "The crystal's structure or ground state is in some doubt; see the notes after the results.", "values": {"filled_shells": {"Ir 5d": {"electrons_per_atom": 8.4, "centre_eV": -2.48, "lower_mark_eV": -4.1, "upper_mark_eV": -1.2}, "Al 3p": {"electrons_per_atom": 2.5, "centre_eV": -2.9, "lower_mark_eV": -6.1, "upper_mark_eV": -0.4}}, "states_at_the_fermi_level_per_eV_per_atom": 0.73, "mean_states_per_eV_per_atom_in_ranges_from_the_fermi_level": {"−1.5 to 0 eV": 0.49, "−0.3 to 0 eV": 0.72, "0 to 0.3 eV": 0.52, "0 to 1.5 eV": 0.39}, "shares_at_the_fermi_level_percent": {"Al 3p": 39, "Ir 5d": 24, "Ca 3d": 22, "the rest": 15}, "states_at_the_fermi_level_per_eV_per_atom_of_its_element": {"Ca 3d": 0.48, "Ir 5d": 0.62, "Al 3p": 0.73}}, "structure": {"cell": {"a": 9.485, "c": 8.593}, "sites": [["Ca", "12k", 0.3282, 0, 0.0559], ["Ir", "4d", "1/3", "2/3", 0], ["Ir", "6g", 0.8235, 0, 0.25], ["Al", "2b", 0, 0, 0], ["Al", "12j", 0.1783, 0.6848, 0.25]], "relaxed_in": "r²SCAN", "starting_structure": "a guess, made by putting other elements into another crystal's structure, and relaxing or resizing it with learned potentials"}, "ground_state": {"method": "r²SCAN", "program": "our DFT code", "energy_above_hull_meV_per_atom": 13, "magnetic_order": "none"}, "notes_on_the_results": {"notes": ["Within 1.5 eV of the Fermi level the density of states, per eV and atom and averaged over about 0.1 eV, is highest (0.74) at −0.15 eV. It stays above half of that from −0.33 to +0.23 eV. Within 1.5 eV of the Fermi level it is lowest (0.25) at +1.45 eV.", "The remaining notes are on the crystal's structure and ground state.", "Spin–orbit coupling takes the ground state's density of states at the Fermi level from 0.73 to 0.57 per eV per atom. So large a change may come from a sharp peak, and is then unreliable."]}, "run_times": {"this_property": ["Our DFT code, r²SCAN single point with density of states, 2 runs (36 atoms, 100 k-points, 8×8×8 k-mesh for the density of states): 86 to 88 s each on 16 vCPUs (Intel Xeon).", "Of these, the runs added for the analysis of the shells (methods run: r²SCAN) used 23 vCPU-minutes.", "Of these, the runs added for the analysis of the Fermi level (methods run: r²SCAN) used 23 vCPU-minutes.", "A calculation may also rest on runs that weren't added for it."]}}